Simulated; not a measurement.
{"formula": "CaTi2Al20", "space_group": "Fd-3m", "property": "Bader charges", "method": {"name": "r²SCAN, with Bader's analysis of the density", "program": "our DFT code", "known_error": "In our tests on over 100 crystals, our DFT code's and VASP's mean charges of an element differed by 0.01 e in the median, and by about 0.3 e at most, in perchlorates, where our DFT code's match a calculation with all the electrons."}, "notes": ["Sites are numbered by element in the order of the structure's list, and are given only where an element's atoms differ by 0.05 e or more.", "A Bader charge is not an oxidation state: in a salt it's usually smaller, and in an alloy it also counts how the atoms share the space.", "Our own script averages the atoms' charges, and gives any maximum of the density on a bond between two like atoms of a non-metal or metalloid to those atoms.", "Electrons between the atoms, as in an electride, count as an atom's unless the density has a maximum there."], "values": {"mean_charges_e": {"Ca": 1.27, "Ti": 0.73, "Al": -0.14}, "charges_of_unlike_sites_e": {"Al1": -0.03, "Al2": -0.29, "Al3": -0.08}, "mean_basin_volumes_Å3": {"Ca": 13.2, "Ti": 11.4, "Al": 17.7}}, "structure": {"origin_choice": 2, "cell": {"a": 14.601}, "sites": [["Ca", "8a", 0.125, 0.125, 0.125], ["Ti", "16d", 0.5, 0.5, 0.5], ["Al", "16c", 0, 0, 0], ["Al", "48f", 0.4863, 0.125, 0.125], ["Al", "96g", 0.0593, 0.0593, 0.325]], "relaxed_in": "r²SCAN", "starting_structure": "a guess, made by putting other elements into another crystal's structure, and relaxing or resizing it with learned potentials"}, "ground_state": {"method": "r²SCAN", "program": "our DFT code", "energy_above_hull_meV_per_atom": 0, "magnetic_order": "none"}, "run_times": {"this_property": ["Our DFT code, r²SCAN single point with Bader charges (46 atoms, 5×5×5 k-mesh): 41 s on 16 vCPUs (AMD EPYC)."]}}